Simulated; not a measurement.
{"formula": "Rb4CeO4", "space_group": "P-1", "property": "Bader charges", "method": {"name": "r²SCAN, with Bader's analysis of the density", "program": "our DFT code", "known_error": "In our tests on over 100 crystals, our DFT code's and VASP's mean charges of an element differed by 0.01 e in the median, and by about 0.3 e at most, in perchlorates, where our DFT code's match a calculation with all the electrons."}, "notes": ["A Bader charge is not an oxidation state: in a salt it's usually smaller, and in an alloy it also counts how the atoms share the space.", "Our own script averages the atoms' charges, and gives any maximum of the density on a bond between two like atoms of a non-metal or metalloid to those atoms.", "The remaining notes are on the crystal's structure and ground state.", "The gap in r²SCAN is typically 20 to 30% too narrow, by our tests."], "caution": "The crystal's structure or ground state is in some doubt; see the notes after the results.", "structure": {"cell": {"a": 6.949, "b": 6.97, "c": 10.454, "alpha": 79.36, "beta": 71.59, "gamma": 67.11}, "sites": [["Rb", "2i", 0.0119, 0.2724, 0.4419], ["Rb", "2i", 0.0953, 0.7334, 0.1784], ["Rb", "2i", 0.2544, 0.2342, 0.0234], ["Rb", "2i", 0.4587, 0.2226, 0.6117], ["Ce", "2i", 0.3473, 0.7155, 0.7592], ["O", "2i", 0.1542, 0.5254, 0.8056], ["O", "2i", 0.2039, 0.9649, 0.6288], ["O", "2i", 0.3421, 0.4619, 0.3614], ["O", "2i", 0.3465, 0.8503, 0.9239]], "relaxed_in": "r²SCAN", "starting_structure": "a guess, made by putting other elements into another crystal's structure, and relaxing or resizing it with learned potentials"}, "values": {"mean_charges_e": {"Rb": 0.82, "Ce": 2.14, "O": -1.35}, "mean_basin_volumes_Å3": {"Rb": 28.0, "Ce": 20.8, "O": 21.0}}, "ground_state": {"method": "r²SCAN", "program": "our DFT code", "energy_above_hull_meV_per_atom": 0, "magnetic_order": "none"}, "notes_on_the_results": {"notes": ["The remaining notes are on the crystal's structure and ground state.", "Learned potentials relaxed some other structures of this formula and put them higher, and DFT didn't calculate them, so one may still be lower."]}, "run_times": {"this_property": ["Our DFT code, r²SCAN single point with Bader charges (18 atoms, 90 k-points): 24 s on 16 vCPUs (AMD EPYC)."]}}